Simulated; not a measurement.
{"formula": "RaCrS3", "space_group": "P6_3/mmc", "property": "plasma frequency and Fermi velocity", "method": {"name": "r²SCAN", "program": "The DFT code and BoltzTraP2 26.3.1", "known_error": "In our tests on 28 metals, its plasma frequencies missed the measured ones by 13% in the median and were mostly too high, most of all in the magnets Fe and FeSn, at 1.7 and 2.6 times the measured."}, "notes": ["BoltzTraP2 interpolated the bands from 120 irreducible k-points. The sums over the Fermi surface are at 300 K, without spin–orbit coupling. The plasma frequency is Drude's, unscreened. All electrons are taken to have one mean free path λ, which isn't calculated. Correlations that make electrons heavier are left out.", "These are the figures of the magnetic order that is given, and can change much with that order.", "The remaining notes are on the crystal's structure and ground state.", "Nearly all the compounds of Ra from which the hull is built are copies of like elements' compounds, so a missing competing phase is likelier than usual.", "Without a U, r²SCAN can turn an insulating sulfide or selenide with moments into a metal, as r²SCAN did GaV₄S₈ in our tests, though most such metals had no gap in HSE06 either.", "r²SCAN can give a metal moments that are too large, or that the real one lacks, and can choose the wrong order."], "caution": "The crystal's structure or ground state is in some doubt; see the notes after the results.", "structure": {"cell": {"a": 6.841, "c": 5.693}, "sites": [["Ra", "2c", "1/3", "2/3", 0.25], ["Cr", "2a", 0, 0, 0], ["S", "6h", 0.8403, 0.6806, 0.25]], "relaxed_in": "r²SCAN", "starting_structure": "a guess, made by putting other elements into another crystal's structure, with its cell estimated from like compounds, by learned potentials and a fit to DFT's volumes"}, "values": {"plasma_frequency_eV": 1.07, "rms_fermi_velocity_1e5_m_per_s": 1.02, "resistivity_times_mean_free_path_1e-16_ohm_m2": 51.5, "lowest_plasma_frequency_eV": 0.87, "highest_plasma_frequency_eV": 1.16, "resistivity_times_mean_free_path_along_best_axis_1e-16_ohm_m2": 46.8, "resistivity_times_mean_free_path_along_worst_axis_1e-16_ohm_m2": 64.1}, "ground_state": {"method": "r²SCAN", "program": "dft", "energy_above_hull_meV_per_atom": 55, "magnetic_order": "antiferromagnetic", "kind_of_order_is_decided_in_this_method": false}, "notes_on_the_results": {"notes": ["The plasma frequency is 1.16 eV in the ab plane and 0.87 along c, with a root mean square of 1.07. On their own k-mesh, these sums have 0.98 states per eV and atom at the Fermi level.", "The resistivity times λ is 46.8 × 10⁻¹⁶ Ω m² in the ab plane and 64.1 along c, with a harmonic mean of 51.5.", "The remaining notes are on the crystal's structure and ground state.", "The magnetic order is undecided, since the lowest states are too close to rank with confidence.", "The pattern of the opposed spins is in doubt, since the order that was lowest in rougher runs seems to lack a change of structure by which the ground state gained.", "In its magnetic order, a distortion shifts atoms by up to 0.06 Å, which is averaged out in the structure that is given."]}, "run_times": {"this_property": ["r²SCAN single point with band energies, 5 runs (20 atoms, 384 k-points, spin-polarised): from 2.3 min (bands at 56 k-points) to 8.8 min (bands at 320 k-points) on 16 vCPUs (Intel Xeon), summing to 30 min.", "BoltzTraP2, band interpolation and Boltzmann transport, 3 runs (20 atoms, 20 bands): from 4 s (24 irreducible k-points) to 4 s (120 irreducible k-points) on 4 vCPUs (Intel Xeon), summing to 12 s.", "Together these used 7.9 vCPU-hours."]}}